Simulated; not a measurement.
{"formula": "Li3CmS3", "space_group": "R-3", "property": "magnetic ground state among collinear orders", "method": {"name": "r²SCAN", "program": "dft", "known_error": "On compounds of Ce, Yb and the actinides in our tests, it told rightly whether a magnet has a net moment or is an antiferromagnet in 29 of 41, and gave moments to 30 of 43 that have no magnetic order."}, "notes": ["The moments are spins alone, and a site's is that within a sphere whose radius is about 0.4 of its atom's shortest bond.", "The values with spin–orbit coupling rest on a further run, with no atom moved and the spins started along c. All the others leave it out.", "Nearly all the compounds of Cm from which the hull is built are copies of like elements' compounds, so a missing competing phase is likelier than usual.", "The gap in r²SCAN is typically 20 to 30% too narrow, by our tests.", "With spin–orbit coupling a gap in r²SCAN is usually too narrow, so it needn't be nearer the real one than the gap without."], "caution": "Some of these results are doubtful; see the notes after them.", "structure": {"cell": {"a": 7.04, "c": 19.613}, "sites": [["Li", "18f", 0.0101, 0.3062, 0.1223], ["Cm", "6c", 0, 0, 0.3335], ["S", "18f", 0.0041, 0.3641, 0.915]], "relaxed_in": "r²SCAN", "starting_structure": "a guess, made by putting other elements into another crystal's structure, with its cell estimated from like compounds, by learned potentials and a fit to DFT's volumes"}, "values": {"magnetic_order": "antiferromagnetic", "kind_of_order_is_decided_in_this_method": true, "net_moment_μB_per_formula_unit": 0.0, "site_moments_μB": {"Cm": [6.68, -6.68]}, "with_spin_orbit": {"sizes_of_spin_moments_μB": {"Cm": 6.51}}, "without_it_on_the_same_k_points": {"sizes_of_spin_moments_μB": {"Cm": 6.68}}, "list_of_orders": [{"order": "spins opposed in all of the Cm–Cm pairs at 4.06 Å and none at 6.53 Å", "energy_meV_per_magnetic_atom": -10.8}, {"order": "the ground state's order (spins opposed in all of the Cm–Cm pairs at 4.06 Å and all at 6.53 Å)", "energy_meV_per_magnetic_atom": -10.7}, {"order": "spins opposed in 2/3 of the Cm–Cm pairs at 4.06 Å and all at 6.53 Å", "energy_meV_per_magnetic_atom": -7.4}, {"order": "spins opposed in 2/3 of the Cm–Cm pairs at 4.06 Å and none at 6.53 Å", "energy_meV_per_magnetic_atom": -7.4}, {"order": "parallel spins", "energy_meV_per_magnetic_atom": 0}]}, "ground_state": {"method": "r²SCAN", "program": "dft", "energy_above_hull_meV_per_atom": 12}, "notes_on_the_results": {"notes": ["By their coarse meshes of k-points, the list's energies can be several meV off.", "Spins are opposed in all of the Cm–Cm pairs at 4.06 Å. The spins form alternating (101) layers, 1.9 to 3.9 Å apart.", "This is the lowest state found from eight collinear starts. The list's distances and energies, per Cm, are from rougher runs with fewer k-points, on the structure relaxed from parallel spins. With the full k-points, and relaxed only where that promised a gain, this state lies 10.7 meV per Cm below parallel spins. Relaxing this order promised next to no gain, so its structure is the one to which the parallel start relaxed. The list leaves out further states, from −3.8 up."]}}